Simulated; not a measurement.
{"film": "amorphous In₂O₃", "defect": "an oxygen vacancy", "series": "Oxygen vacancies in amorphous In₂O₃, from site to site", "method": "Plane-wave PAW DFT in our DFT code, at the one k-point (¼, ¼, ¼) and at the film's own fixed lattice. r²SCAN found the structures, with the middle of a smooth cutoff at 330 eV in the searches and then at 540 eV. HSE06, DD-PBE0 and HISS are single points at those structures, at 510 eV. DD-PBE0 has 1/ε∞ = 0.243 of exact exchange, by the film's calculated ε∞, and HISS is a double range-separated hybrid. An even number of electrons was relaxed without spin, and then tested for a lower magnetic state in r²SCAN, but in the hybrids only at saddles with a narrow gap. \"HSE06, relaxed\" is no single point, but has each structure converged again in HSE06. At each charge DFT relaxed starting structures about the site, and for a full shell that stayed there a learned potential proposed more. The lowest form at the site was taken, which needn't be the lowest in the cell. Where hops were searched, it then settled, step by step, into any lower minimum that it reaches with its electrons kept, either over less than 0.2 eV or, if that minimum is no hop away, by a way no higher than its lowest hop. Values are for the settled form unless they say otherwise. A vacancy lies at that O site of the perfect film which is left over when all O are matched to those by the least movement, so it can move while trapped electrons stay on some of the same metals. An ionised one often settles at another site, and its main level then includes that move. Annealing, which wasn't done, would let an ionised one find lower sites and the glass close up further about it, and so raise its levels. A hop moves an O or H by over 1.5 Å to another site, or changes what an H is bonded to. It keeps any trapped electrons at every minimum and saddle on its way, and in r²SCAN has a barrier back of at least 0.15 eV. Its barrier is r²SCAN's highest saddle over the start, with no zero-point energy or correction for images. Where it has several, those within 0.1 eV of that one were tested too, and some lower ones, as where its prefactor is large. Its rate adds the waiting time over any of them that lengthens the wait by a quarter or more in some method. An untested one may still be the slowest. A rate is along that one way, and counts no time in any minimum but the start. A hop's end may fall further. A single hop may be undone, so these aren't the activation energies of diffusion. Climbing-image nudged elastic bands (NEBs) ran towards the likeliest neighbouring minima. A saddle was sought at each hump, and any that converged was relaxed down both sides, until saddles, or NEBs with no hump, joined the two ends, or a few rounds had run. The lowest hops found are given, with each sort of end in turn. Rates are from harmonic transition-state theory with quantum modes and no thermal expansion, times Skodje and Truhlar's tunnelling factor for a parabolic barrier. A prefactor is one saddle's rate divided by exp(−barrier/kT), so it includes the zero-point energy, which the barrier leaves out. Every method's rate has r²SCAN's prefactor, in which any other mode within 15 cm⁻¹ of zero counts as 15. The modes are the whole cell's, at the lower cutoff. Structures and charges are r²SCAN's. In, Ga and Zn count as bonded to O within 2.65, 2.35 and 2.5 Å, and to H within 2.45, 2.2 and 2.25. A bond to O is broken or made if it passes that by 0.15 Å on both sides. Coordinates are in Å from the O, the vacant site, the H or the middle of two H.", "film's_making": "The film is modelled by 7 cubic, periodic and stoichiometric cells of 180 atoms, with no surface and no hydrogen of their own. A learned potential cooled each from a melt, at 30 K/ps from 1,900 to 700 K, at no pressure. Most compositions were cooled more slowly, but those like this one then tend to crystallise. 5 more of this film's cells were dropped for beginning to crystallise. r²SCAN relaxed the cells to zero pressure, though a cube keeps a shear stress of about 1 GPa, and aged them: it put a vacancy (neutral, and +2) or a proton at each O, or a hydride beside each metal atom, relaxed, undid that and relaxed again, and kept any form that was over 0.04 eV lower with no O–O or metal–metal bond. A wider search can still find lower ones. A sputtered or ALD film isn't made so, and its structure may differ.", "known_errors": "At 34 sites r²SCAN's search was repeated with twice the effort and another seed. Of their 50 lowest barriers, 37 stayed within 0.05 eV. The rest moved by a median of 24%, and three several-fold, mostly as the defect began in another form. At the full cutoff and with opposite finite differences, 12 hops' r²SCAN prefactors moved by 0.08 of a decade (root mean square; 20%), but the harmonic approximation itself wasn't tested. Converged again in cells eight times as large, in r²SCAN at the lower cutoff, 61 barriers moved by 0.10 eV (root mean square; 12% of their mean), and most where the defect rearranges the film widely. Nine more had saddles whose filled level lay over r²SCAN's conduction edge or within 0.3 eV of it, and at least four of those ionised. Even with their electrons kept at the defect, the nine fell by 25% on average (17% in HSE06 at those structures), and two by over 75%. At the same structures, 31 r²SCAN barriers differed in VASP by 0.05 eV (root mean square; 6%). Against the RPA at the same structures, 36 barriers of defects with H were on average 12% lower in r²SCAN, and 7 to 8% in HSE06 and DD-PBE0, while HISS's scattered by 12%. For 24 of bare vacancies, the root mean square difference was 5% in HSE06 and DD-PBE0, 10% in r²SCAN and 14% in HISS. ", "lab_check": "We found no measured barrier or rate that is known to be this defect's, so these values are unchecked. Models of films' anneals and transistors' drift that were built on like calculations have missed their tests against measurements.", "cell": {"atoms": "In72 O108", "side_Å": 13.46, "film's_density_g/cm³": 6.77}, "site": "cell 3, site 153 (In4), an O that was chosen at random, apart from its cell's others", "charges": [{"charge": "+2", "start": {"vacant_O_site_in_the_perfect_film,_which_isn't_the_chosen_one": {"its_metals_(and_how_many_O_each_has)": "In at 2.14 Å (6 O), In at 2.21 Å (6 O), In at 2.31 Å (6 O), In at 2.31 Å (6 O)", "Bader_charge_e": -1.31, "electron's_potential_energy_over_the_mean_at_O_eV": 0.74}}, "search": "18 relaxations at neighbouring places, 56 NEBs and 53 saddles", "hops": [{"hop": "the vacancy moves", "saddles_on_the_way": 2, "at_the_highest": "a rearrangement on the way", "film's_change": {"furthest_move": "O by 1.74 Å", "move_over_0.5_Å": "5 O and 3 In", "bonds_broken": "6 In–O", "bonds_made": "4 In–O"}, "saddle": {"its_unstable_mode_moves_most": "O", "moving_O's_metals": "In at 2.04 Å (5 O), In at 2.06 Å (6 O)", "atoms_within_3.5_Å_of_the_moving_O_xyz": "O 0.00 0.00 0.00; In -1.02 -1.38 -1.12; In -0.51 1.80 0.88; O 2.15 -1.20 1.39; O 1.71 2.19 0.69; In 0.13 1.53 -2.50; In 2.03 -2.10 -0.47; O -1.29 2.40 -1.18; In 0.59 -0.80 2.81; O 0.14 -3.00 -0.30; O -1.47 0.12 -2.64; O 0.01 1.14 3.15; In 3.12 1.23 -0.66", "imaginary_wavenumber_cm⁻¹": 134}, "end": {"metals_about_the_emptied_site": "In4"}, "end_over_the_start_eV": {"r²SCAN": 0.3, "HSE06": 0.36, "DD-PBE0": 0.35, "HISS": 0.41, "HSE06, relaxed": 0.37}, "barrier_eV": {"r²SCAN": 0.56, "HSE06": 0.59, "DD-PBE0": 0.59, "HISS": 0.64, "HSE06, relaxed": 0.61}, "barrier's_range_across_methods": {"eV": 0.08, "percent_of_their_mean": 14}, "zero-point_change_eV": -0.04, "rates": {"100 °C": {"prefactor_THz": 44.0, "log10_of_the_rate_per_second": {"r²SCAN": 6.1, "HSE06": 5.7, "DD-PBE0": 5.7, "HISS": 5.0, "HSE06, relaxed": 5.4}, "range_in_decades": 1.1}, "250 °C": {"prefactor_THz": 41.0, "log10_of_the_rate_per_second": {"r²SCAN": 8.2, "HSE06": 7.9, "DD-PBE0": 7.9, "HISS": 7.5, "HSE06, relaxed": 7.8}, "range_in_decades": 0.8}, "400 °C": {"prefactor_THz": 40.0, "log10_of_the_rate_per_second": {"r²SCAN": 9.4, "HSE06": 9.2, "DD-PBE0": 9.2, "HISS": 8.8, "HSE06, relaxed": 9.1}, "range_in_decades": 0.6}}}, {"hop": "the vacancy moves", "saddles_on_the_way": 2, "film's_change": {"furthest_move": "O by 2.76 Å", "move_over_0.5_Å": "1 O", "bonds_broken": "3 In–O", "bonds_made": "3 In–O"}, "saddle": {"its_unstable_mode_moves_most": "O", "moving_O's_metals": "In at 2.03 Å (5 O), In at 2.11 Å (6 O), In at 2.57 Å (6 O)", "atoms_within_3.5_Å_of_the_moving_O_xyz": "O 0.00 0.00 0.00; In -1.30 1.50 -0.43; In 1.49 0.93 1.17; O 2.29 -1.09 0.28; In 1.35 -1.35 -1.71; O 0.00 -2.50 -0.72; In 0.67 -2.27 1.27; O 0.44 2.77 -0.03; O -2.88 -0.11 -0.61; In -2.51 -1.54 0.96; O 0.09 2.03 2.57; O 0.70 -1.11 3.03; O 3.04 1.69 -0.18", "imaginary_wavenumber_cm⁻¹": 97}, "end": {"metals_about_the_emptied_site": "In3"}, "end_over_the_start_eV": {"r²SCAN": 0.8, "HSE06": 0.82, "DD-PBE0": 0.82, "HISS": 0.81, "HSE06, relaxed": 0.83}, "barrier_eV": {"r²SCAN": 1.04, "HSE06": 1.07, "DD-PBE0": 1.07, "HISS": 1.1, "HSE06, relaxed": 1.08}, "barrier's_range_across_methods": {"eV": 0.05, "percent_of_their_mean": 5}, "zero-point_change_eV": -0.01, "other_saddles_that_slow_it": [{"over_r²SCAN's_highest_eV": {"r²SCAN": -0.09, "HSE06": -0.06, "DD-PBE0": -0.06, "HISS": -0.03}, "imaginary_wavenumber_cm⁻¹": 105, "zero-point_change_eV": -0.01, "prefactor_THz": {"100 °C": 3.9, "250 °C": 3.8, "400 °C": 3.8}}], "rates": {"100 °C": {"prefactor_THz": 6.3, "log10_of_the_rate_per_second": {"r²SCAN": -1.3, "HSE06": -1.7, "DD-PBE0": -1.7, "HISS": -2.2, "HSE06, relaxed": -1.9}, "range_in_decades": 0.9}, "250 °C": {"prefactor_THz": 6.4, "log10_of_the_rate_per_second": {"r²SCAN": 2.7, "HSE06": 2.4, "DD-PBE0": 2.4, "HISS": 2.0, "HSE06, relaxed": 2.3}, "range_in_decades": 0.7}, "400 °C": {"prefactor_THz": 6.4, "log10_of_the_rate_per_second": {"r²SCAN": 4.9, "HSE06": 4.6, "DD-PBE0": 4.6, "HISS": 4.3, "HSE06, relaxed": 4.5}, "range_in_decades": 0.6}}, "notes": ["Its rates count the other saddle given too, while the barrier and the prefactor beside them are those of r²SCAN's highest alone. A height over it is from single points at both saddles, as the search left them, with spin tested only at a narrow gap. Relaxed HSE06 takes HSE06's."]}, {"hop": "the vacancy moves", "saddles_on_the_way": 1, "film's_change": {"furthest_move": "O by 2.32 Å", "move_over_0.5_Å": "1 O", "bonds_broken": "2 In–O", "bonds_made": "4 In–O"}, "saddle": {"its_unstable_mode_moves_most": "O", "moving_O's_metals": "In at 2.11 Å (5 O), In at 2.17 Å (6 O), In at 2.47 Å (6 O), In at 2.61 Å (6 O)", "atoms_within_3.5_Å_of_the_moving_O_xyz": "O 0.00 0.00 0.00; In 1.17 -1.13 1.34; In -1.91 -0.51 0.88; In -0.75 2.24 -0.71; In 1.77 -0.02 -1.92; O 2.64 0.12 0.20; O 0.34 1.39 -2.27; O -0.61 -2.28 1.36; O -2.46 0.92 -0.72; In -0.68 -2.91 -1.02; In 2.17 2.08 1.15; O -1.71 0.73 2.71; O -2.58 -1.97 -0.64; O 1.22 -0.07 3.09", "imaginary_wavenumber_cm⁻¹": 130}, "end": {"metals_about_the_emptied_site": "In3"}, "end_over_the_start_eV": {"r²SCAN": 1.02, "HSE06": 1.14, "DD-PBE0": 1.14, "HISS": 1.27, "HSE06, relaxed": 1.15}, "barrier_eV": {"r²SCAN": 1.34, "HSE06": 1.48, "DD-PBE0": 1.47, "HISS": 1.65, "HSE06, relaxed": 1.48}, "barrier's_range_across_methods": {"eV": 0.31, "percent_of_their_mean": 21}, "zero-point_change_eV": -0.05, "rates": {"100 °C": {"prefactor_THz": 150.0, "log10_of_the_rate_per_second": {"r²SCAN": -3.9, "HSE06": -5.8, "DD-PBE0": -5.7, "HISS": -8.1, "HSE06, relaxed": -5.8}, "range_in_decades": 4.2}, "250 °C": {"prefactor_THz": 140.0, "log10_of_the_rate_per_second": {"r²SCAN": 1.2, "HSE06": -0.1, "DD-PBE0": 0.0, "HISS": -1.8, "HSE06, relaxed": -0.2}, "range_in_decades": 3.0}, "400 °C": {"prefactor_THz": 130.0, "log10_of_the_rate_per_second": {"r²SCAN": 4.1, "HSE06": 3.1, "DD-PBE0": 3.1, "HISS": 1.7, "HSE06, relaxed": 3.0}, "range_in_decades": 2.3}}}]}], "note_on_the_runs": "A run of rough relaxations has up to four, with the time of all and the steps of the longest.", "run_times": ["rough r²SCAN relaxations of a search, in our DFT code, 6 runs (179 atoms): 230 to 588 s each on 8 vCPUs (AMD EPYC).", "rough r²SCAN bands, with their saddles and descents, in our DFT code, 56 runs (179 atoms): 186 to 1,774 s each on 8 vCPUs (AMD EPYC, Intel Xeon).", "r²SCAN saddle search and single point, in our DFT code, 3 runs (179 atoms): 364 to 414 s each on 8 vCPUs (AMD EPYC).", "single points in HSE06, DD-PBE0, HISS, with the search for lower states, in our DFT code, 6 runs (179 atoms): 36 to 56 s each on one H200.", "HSE06 saddle search and single point, in our DFT code, 3 runs (179 atoms): 28 to 31 s each on one H200.", "r²SCAN relaxation and single point, in our DFT code, 3 runs (179 atoms): 261 to 354 s each on 8 vCPUs (AMD EPYC).", "HSE06 relaxation and single point, in our DFT code, 3 runs (179 atoms): 20 to 28 s each on one H200.", "the whole cell's rough r²SCAN force constants, by finite differences, in our DFT code, 4 runs (179 atoms): 202 to 222 s each on one H200.", "the whole cell's rough r²SCAN force constants, by finite differences, in our DFT code (179 atoms): 197 s on one H100.", "single points in r²SCAN, HSE06, DD-PBE0, HISS, with the search for lower states, in our DFT code, 2 runs (179 atoms): 39 to 46 s each on one H100."]}